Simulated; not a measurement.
{"series": "Mo in place of Ru at the dislocations of Ru", "what_changes": "the dislocation", "about": "These values are gathered from the members' own records, and the series may have further members that aren't given here. A pair of members is compared in the methods that have both. The methods disagree on it if two put it in opposite orders, each by more than any stated margin, and it's otherwise too close to tell if one is within that margin. Signs are counted likewise. A percentage is null where the mean size is within the margin. Agreement between methods doesn't show that they're right.", "quantities": [{"quantity": "the binding energy at the best place found, in eV (positive for attraction)", "methods_and_checks": ["Plane-wave PAW DFT, on periodic arrays of dislocations 1 to 4 nm apart. PBEsol relaxed the structures, or RPBE those of Fe, Co and Ni, and the other methods are single points. This kind of calculation narrowly missed its check against measurements. r²SCAN gave 9 of 13 bindings within a factor of 1.5 (median error 18%), while H in Al, N in Fe, O in Ta and Ag in Al were 36 to 70% too weak. Differences between like cases had 13 of 16 signs right, but a median error of 53%, where 50% was allowed. That covers only the hosts Al, Fe, Ni, Cu, Ag, Ta and W."], "members": [{"member": "basal ⟨a⟩ edge dislocation", "PBEsol": 0.4}, {"member": "prismatic ⟨a⟩ edge dislocation"}]}]}